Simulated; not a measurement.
{"property": "local vibrational modes of a defect", "host": "diamond", "formula": "C", "defect": "O on a site of C paired with Sn on a site of C", "symbol": "O_C–Sn_C", "charge": "-1", "space_group_of_the_host": "Fd-3m", "series": ["Local modes of O on a site of C paired with another defect, in diamond", "Local modes of O_C–Sn_C in diamond, by charge", "Local modes of O_C–Sn_C(-1) across hosts"], "method": "Every value is calculated by DFT, and not measured, in the plane-wave PAW program VASP 6.6.1, and is in the meta-GGA r²SCAN unless it's under another method's name. The cell has 96 sites, on the lattice of r²SCAN in our DFT code, with one mean-value k-point, a cutoff of 500 eV and the PAW files C_GW_new, O_GW_new and Sn_d. Its charge has a uniform background, and its forces no correction for that. Each run began with a rough one in PBEsol, from neutral atoms, whose mismatch in charge can set off a BRMIX warning there. The form and spin that it starts from were the lowest at this charge in HSE06, in a search of many sites, shapes and spins in our DFT code, on an earlier build, and in further relaxations that bettered it, in which this charge is stable for some Fermi levels. That leaves out states whose carrier spreads into the host's bands. Such a search misses a lower form in about 4% of cases. r²SCAN relaxed that start, and moved the light atom (O#1) by ±0.02 Å along three axes. The other force constants began as the perfect supercell's in r²SCAN, with guessed springs for new bonds. Those that a local mode needs were then calculated, by further moves along it, until at least 95% of it lay along calculated moves. That analysis is by our own code. To compare methods, the screened hybrid HSE06 and the GGAs PBEsol and RPBE were each set to relax the defect in that cell, and to move it there along the highest of those modes, up to three (only the highest of a degenerate set), allowing for a small change in their shape. All keep that one lattice. Each method's own would change its values. There is no dispersion term, spin–orbit coupling, temperature or zero-point expansion of the lattice.", "lab_check": "For modes of heavier atoms, r²SCAN passed a check against 45 measured lines in semiconductors, with none in an oxide. It found no mode for one. Its harmonic values of the rest were 2.0% off on average and 9% at worst, and its changes between defects in one host were 8% off, with the right sign in 269 of the 270 that were over 3%. HSE06 was about 2% off, and PBEsol and RPBE 3 to 4% too low. Over both H and heavier atoms, 45 isotope shifts were 4.6% off. Most of the measured lines were read in abstracts, reviews and tables, and no mode in a gap of the host's bands was among them.", "known_error": "In 95 defects in oxides, nitrides and other crystals with wide gaps, a cell of about twice this size changed local modes by 0.5% on average and 2.6% at most, but for one that relaxed otherwise. A 2×2×2 k-mesh changed those of about 120 defects by 0.2% on average and 3% at most. Harder PAW files at 950 eV changed 115 defects' modes by 0.5% on average and 7% at most. Moving every atom changed three defects' by at most 0.2%. A mode near a band's edge can count as local in one cell and not in another, and one can be missed if it's weakly localised, above all in a gap, or if it lies mostly on a displaced neighbour. Under 1,000 cm⁻¹ HSE06's values, which come from its forces, are now and then rough. ", "definitions": "A local mode here lies outside the perfect crystal's phonon bands (over 1% above their top, or in a gap and 2.5% clear of them), and has at least 30% of its kinetic energy on the light atoms and their neighbours. The defect's other atoms may have modes of their own, which are given apart, and only where they were calculated and lie over 2% above the bands. The point group is that of the atoms within about 3 Å of the defect, to 0.05 Å. Modes that it makes degenerate are given as one, at their mean, since the cell's shape and its k-points can split them, and can lower the point group too. Wavenumbers are harmonic unless they're called anharmonic, and are for each element's commonest isotope. Whether a mode shows in infrared absorption or Raman scattering isn't calculated. A light atom's force constants and own wavenumbers are with every other atom held, along its three principal axes, and aren't lines of a spectrum. Its quartiles are those of the wavenumbers among which its kinetic energy along that axis is shared once all atoms move. Inside the host's bands these are rough, since they rest mostly on the perfect crystal's force constants, and are no sharp lines. A small v is a vacancy.", "notes": ["The O has left its site for the middle of a C–C bond, and the other guest has moved towards the emptied site, so the pair's name fits poorly.", "The defect's name may not fit its relaxed structure. The values are those of the structure that is given."], "structure_in_r²SCAN": {"shape": "One O lies 0.79 Å from a 4-fold site of C, with 2 C at 1.29 to 1.31 Å and 1 Sn at 2.29 Å. One Sn lies 0.61 Å from a 4-fold site of C, with 6 C at 1.99 to 2.16 Å and 1 O at 2.29 Å. Those two atoms are 2.29 Å apart. Of the host's other atoms, these have drawn apart: C–C from 1.54 to 2.28 Å.", "point_group": "Cs", "atoms_Å": {"O#1": "0.000 0.000 0.000", "C#2": "-0.288 1.223 -0.275", "C#3": "0.891 -0.342 0.897", "Sn#4": "-1.598 0.382 -1.592", "C#5": "-1.084 1.818 0.770", "C#6": "0.749 -1.957 2.567", "C#7": "0.755 1.809 -1.075", "C#8": "-2.929 1.782 -0.889", "C#9": "-0.096 -1.098 -2.052"}, "largest_force_left_eV/Å": 0.007}, "electrons_in_r²SCAN": {"net_spin_μB": 1, "moments_in_the_atoms'_spheres_μB": {"C#8": 0.16, "C#9": 0.21}, "least_gap_within_one_spin_at_the_k_point_eV": 0.44, "energies_of_other_net_spins_above_it_unrelaxed_eV": {"3 μB": 3.45}}, "top_of_the_host's_phonon_bands_in_r²SCAN": "1349 cm⁻¹, from the force constants of a perfect cell of 216 sites.", "local_modes": [{"r²SCAN_wavenumber_cm⁻¹": 1699, "degeneracy": 1, "lies": "26% above the host's phonon bands", "motion": "O#1 moves to and fro between C#2 and C#3, lengthening one distance as it shortens the other: an asymmetric stretch.", "shares_of_its_kinetic_energy": {"O#1": 0.52, "C#2": 0.38, "C#3": 0.08}, "moves_for_a_longest_of_1": {"O#1": "0.43 -0.79 0.44", "C#2": "-0.14 0.96 -0.16", "C#3": "-0.30 0.12 -0.31", "C#5": "0.02 -0.06 -0.07", "C#7": "-0.08 -0.06 0.02"}, "changes_of_bonds_with_those_moves": {"O#1–C#2": 1.92, "O#1–C#3": -1.25, "O#1–Sn#4": 0.74}, "direction_of_O#1's_move": "17° from a ⟨111⟩ direction", "isotopes_in_r²SCAN": [{"change": "¹⁸O in place of ¹⁶O at O#1", "wavenumber_cm⁻¹": 1651, "shift_cm⁻¹": -48.3}, {"change": "¹³C in place of ¹²C at C#2", "wavenumber_cm⁻¹": 1675, "shift_cm⁻¹": -23.6}], "by_method_cm⁻¹": {"r²SCAN": 1699, "HSE06": 1738, "PBEsol": 1677, "RPBE": 1670}, "methods'_range_as_%_of_their_mean": 4.0}, {"r²SCAN_wavenumber_cm⁻¹": 1462, "degeneracy": 1, "lies": "8% above the host's phonon bands", "motion": "It's mostly a motion of other atoms, with under a tenth of its kinetic energy on O#1.", "shares_of_its_kinetic_energy": {"C#2": 0.46, "C#7": 0.27, "C#5": 0.21}, "moves_for_a_longest_of_1": {"O#1": "-0.03 0.00 -0.05", "C#2": "0.69 0.08 -0.72", "C#3": "0.06 -0.03 0.10", "C#5": "-0.32 0.25 0.54", "C#6": "-0.02 0.04 -0.03", "C#7": "-0.58 -0.31 0.40"}, "changes_of_bonds_with_those_moves": {"O#1–C#3": 0.17}, "by_method_cm⁻¹": {"r²SCAN": 1462, "HSE06": 1481, "PBEsol": 1446, "RPBE": 1453}, "methods'_range_as_%_of_their_mean": 2.3}, {"r²SCAN_wavenumber_cm⁻¹": 1426, "degeneracy": 1, "lies": "6% above the host's phonon bands", "motion": "It mainly stretches C#3–O#1.", "shares_of_its_kinetic_energy": {"C#3": 0.36, "C#2": 0.21, "O#1": 0.1, "C#6": 0.07, "C#5": 0.06}, "moves_for_a_longest_of_1": {"O#1": "-0.32 -0.10 -0.32", "C#2": "-0.19 0.74 0.00", "C#3": "0.68 -0.21 0.71", "C#5": "0.13 -0.27 -0.28", "C#6": "0.04 0.32 -0.30", "C#7": "-0.09 -0.20 0.06"}, "changes_of_bonds_with_those_moves": {"O#1–C#2": 0.7, "O#1–C#3": 1.41, "O#1–Sn#4": -0.43}, "isotopes_in_r²SCAN": [{"change": "¹⁸O in place of ¹⁶O at O#1", "wavenumber_cm⁻¹": 1418, "shift_cm⁻¹": -7.7}], "by_method_cm⁻¹": {"r²SCAN": 1426, "HSE06": 1450, "PBEsol": 1400, "RPBE": 1402}, "methods'_range_as_%_of_their_mean": 3.5}], "modes_above_the_bands_on_the_defect's_other_atoms": [{"r²SCAN_wavenumber_cm⁻¹": 1403, "atom_with_the_largest_share": "C (23%), 4.6 Å from the nearest light atom, with C at 1.47 Å, C at 1.51 Å, C at 1.53 Å and C at 1.55 Å"}, {"r²SCAN_wavenumber_cm⁻¹": 1387, "atom_with_the_largest_share": "C (18%), 3.3 Å from the nearest light atom, with C at 1.48 Å, C at 1.50 Å, C at 1.55 Å and C at 1.55 Å"}, {"r²SCAN_wavenumber_cm⁻¹": 1378, "atom_with_the_largest_share": "C (32%), 3.3 Å from the nearest light atom, with C at 1.48 Å, C at 1.51 Å, C at 1.54 Å and C at 1.56 Å"}], "light_atoms_in_r²SCAN": [{"atom": "O#1", "neighbours_Å": {"C#2": 1.286, "C#3": 1.31, "Sn#4": 2.288}, "principal_axes": [{"axis": "-0.46 0.75 -0.48", "force_constant_eV/Å²": 106.2, "own_wavenumber_cm⁻¹": 1344, "quartiles_cm⁻¹": [680, 1700, 1700]}, {"axis": "-0.53 -0.66 -0.53", "force_constant_eV/Å²": 41.5, "own_wavenumber_cm⁻¹": 840, "quartiles_cm⁻¹": [510, 660, 970]}, {"axis": "0.71 -0.01 -0.70", "force_constant_eV/Å²": 10.9, "own_wavenumber_cm⁻¹": 431, "quartiles_cm⁻¹": [310, 310, 310]}]}], "bonds_by_method_Å": {"mean from O#1 to C#2 and C#3": {"r²SCAN": 1.298, "HSE06": 1.296, "PBEsol": 1.303, "RPBE": 1.306}}, "host_crystal": {"primitive_cell_Å": ["0.0000 1.7799 -1.7799", "-1.7799 -1.7799 0.0000", "0.0000 1.7799 1.7799"], "supercell_matrices": {"96 sites": [[2, 4, 4], [0, 4, 1], [-2, 0, 3]]}}, "run_times": ["r²SCAN relaxation, force constants and local modes, in VASP, in the small cell (96 atoms): 4,249 s on 16 vCPUs (Intel Xeon).", "HSE06 relaxation and displacements, in VASP, in the small cell (96 atoms): 2,079 s on 32 vCPUs (AMD EPYC).", "PBEsol relaxation and displacements, in VASP, in the small cell (96 atoms): 511 s on 16 vCPUs (AMD EPYC).", "RPBE relaxation and displacements, in VASP, in the small cell (96 atoms): 547 s on 16 vCPUs (AMD EPYC).", "r²SCAN single point at another spin, in VASP, in the small cell (96 atoms): 140 s on 16 vCPUs (Intel Xeon)."]}